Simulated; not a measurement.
{"series": "Adsorption of compounds of Hf on a free monolayer of h-BN", "what_changes": "the ligands", "about": "These values are gathered from the members' own records, and the series may have further members that aren't given here. A pair of members is compared in the methods that have both. The methods disagree on it if two put it in opposite orders, each by more than any stated margin, and it's otherwise too close to tell if one is within that margin. Signs are counted likewise. A percentage is null where the mean size is within the margin. Agreement between methods doesn't show that they're right.", "quantities": [{"quantity": "adsorption energy, in eV", "methods_and_checks": ["Plane-wave PAW DFT, with one adsorbate in a periodic slab's cell. A learned potential proposed the poses, r²SCAN+rVV10 relaxed the best, and the other functionals took its lowest structure, which they relaxed again on metals and left as it was elsewhere, so another form may be lower in them. Each value is for the lowest structure found in which the adsorbate stays whole, counted from the clean slab and the free adsorbate, and is negative for binding. A member that reacted in every start, or in effect in its lowest structure, is missing. Reactions weren't searched for and no barrier was calculated, so a member with no remark on a lower product may be only metastable too. Members can also differ in their cell, as each one's coverage shows, and unlike surfaces in their slab's thickness and in how fully they're ended."], "members": [{"member": "HfCl4", "note": "0.7 per nm²; no bond to the surface; its class is unchecked against measurements", "r²SCAN+rVV10": -0.41, "rev-vdW-DF2": -0.38, "RPBE-D3": -0.39, "HSE06-D3": -0.52, "ωB97M-V": -0.48}, {"member": "Hf(NMe2)4", "note": "0.7 per nm²; no bond to the surface; its class is unchecked against measurements", "r²SCAN+rVV10": -0.65, "rev-vdW-DF2": -0.58, "RPBE-D3": -0.63, "HSE06-D3": -0.71, "ωB97M-V": -0.78}, {"member": "HfCp(NMe2)3", "note": "0.7 per nm²; no bond to the surface; its class is unchecked against measurements", "r²SCAN+rVV10": -0.66, "rev-vdW-DF2": -0.61, "RPBE-D3": -0.64, "HSE06-D3": -0.73, "ωB97M-V": -0.81}, {"member": "Hf(NEtMe)4", "note": "0.7 per nm²; no bond to the surface; its class is unchecked against measurements. ", "r²SCAN+rVV10": -0.74, "rev-vdW-DF2": -0.7, "RPBE-D3": -0.71, "HSE06-D3": -0.81, "ωB97M-V": -0.88}], "agreement": {"margin": 0.05, "all methods": {"on_each_member's_sign": {"agree": 4, "disagree": 0}, "on_each_pair's_order": {"agree": 5, "disagree": 0, "too_close_to_tell": 1}}, "rev-vdW-DF2 against r²SCAN+rVV10": {"on_each_member's_sign": {"agree": 4, "disagree": 0}, "on_each_pair's_order": {"agree": 5, "disagree": 0, "too_close_to_tell": 1}, "mean_difference": 0.0475, "mean_absolute_difference_as_percent_of_the_mean_size": 7.7, "mean_absolute_difference_in_changes_between_members_as_percent_of_their_mean_size": 13.0}, "RPBE-D3 against r²SCAN+rVV10": {"on_each_member's_sign": {"agree": 4, "disagree": 0}, "on_each_pair's_order": {"agree": 5, "disagree": 0, "too_close_to_tell": 1}, "mean_difference": 0.0225, "mean_absolute_difference_as_percent_of_the_mean_size": 3.7, "mean_absolute_difference_in_changes_between_members_as_percent_of_their_mean_size": 3.0}, "HSE06-D3 against r²SCAN+rVV10": {"on_each_member's_sign": {"agree": 4, "disagree": 0}, "on_each_pair's_order": {"agree": 5, "disagree": 0, "too_close_to_tell": 1}, "mean_difference": -0.0775, "mean_absolute_difference_as_percent_of_the_mean_size": 12.6, "mean_absolute_difference_in_changes_between_members_as_percent_of_their_mean_size": 15.0}, "ωB97M-V against r²SCAN+rVV10": {"on_each_member's_sign": {"agree": 4, "disagree": 0}, "on_each_pair's_order": {"agree": 5, "disagree": 0, "too_close_to_tell": 1}, "mean_difference": -0.123, "mean_absolute_difference_as_percent_of_the_mean_size": 19.9, "mean_absolute_difference_in_changes_between_members_as_percent_of_their_mean_size": 25.0}}}]}